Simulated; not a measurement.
{"formula": "LaNi4Pd", "space_group": "Cmmm", "property": "Bader charges", "method": {"name": "r²SCAN, with Bader's analysis of the density", "program": "our DFT code", "known_error": "In our tests on over 100 crystals, our DFT code's and VASP's mean charges of an element differed by 0.01 e in the median, and by about 0.3 e at most, in perchlorates, where our DFT code's match a calculation with all the electrons."}, "notes": ["A Bader charge is not an oxidation state: in a salt it's usually smaller, and in an alloy it also counts how the atoms share the space.", "Our own script averages the atoms' charges, and gives any maximum of the density on a bond between two like atoms of a non-metal or metalloid to those atoms.", "Electrons between the atoms, as in an electride, count as an atom's unless the density has a maximum there.", "The remaining notes are on the crystal's structure and ground state.", "r²SCAN can give a metal moments that are too large, or that the real one lacks, and can choose the wrong order."], "structure": {"cell": {"a": 4.872, "b": 9.166, "c": 4.001}, "sites": [["La", "2a", 0, 0, 0], ["Ni", "4f", 0.25, 0.25, 0.5], ["Ni", "4i", 0, 0.3116, 0], ["Pd", "2c", 0.5, 0, 0.5]], "relaxed_in": "r²SCAN", "starting_structure": "a guess, made by putting other elements into another crystal's structure, and relaxing or resizing it with learned potentials"}, "values": {"mean_charges_e": {"La": 1.52, "Ni": -0.22, "Pd": -0.66}, "mean_basin_volumes_Å3": {"La": 19.6, "Ni": 12.8, "Pd": 18.5}}, "ground_state": {"method": "r²SCAN", "program": "our DFT code", "energy_above_hull_meV_per_atom": 14, "magnetic_order": "ferromagnetic"}, "run_times": {"this_property": ["Our DFT code, r²SCAN single point with Bader charges (6 atoms, 960 k-points, spin-polarised): 69 s on 4 vCPUs (AMD EPYC)."]}}